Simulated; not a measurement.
{"material": "amorphous Si₃₅Al₂₃Sc₂₃Y₁₉ oxynitride with 7% N", "family": "silicate, aluminate and oxynitride glasses", "design": {"Al": 23, "Mg": 0, "Sr": 0, "La": 0, "Y": 19, "Sc": 23, "Ta": 0, "Ti": 0, "nitrogen": 7}, "nominal_atomic_percent": {"Si": 13.37, "Al": 8.78, "Sc": 8.78, "Y": 7.26, "O": 57.48, "N": 4.33}, "method": "One small cell of this glass, which a learned potential quenched from the melt. r²SCAN in the DFT code relaxed the atoms without spin, in a cell whose volume the potential had set, and HSE06 was run on the result. A gap lies between a cell's highest filled and lowest empty levels at Γ, so tail and defect states count. The formation energy is from the elements' crystals and O₂ and N₂ molecules, with no correction. The quench is many orders of magnitude faster than any real melt's, and the glass has no hydrogen or pores, so a deposited film may be denser or lighter. This composition may crystallise, unmix or lose nitrogen when it is really melted.", "check_against_measurements": "None of these values has been checked against measurements.", "atoms_in_the_cell": {"Al": 7, "N": 3, "O": 46, "Sc": 7, "Si": 11, "Y": 5}, "shows_crystalline_order": false, "formation_energy_ev_per_atom": -3.165, "r2scan_gap_ev": 4.208, "hse06_gap_ev": 5.203, "relaxation": {"converged": true, "steps": 7, "energy_change_ev": -0.105, "largest_force_left_ev_per_angstrom": 0.041}, "structure_from_the_learned_potential": {"cubic_cell_side_angstrom": 10.006, "positions_angstrom": {"Al": [[2.762, 3.16, 5.596], [8.725, 9.992, 1.704], [5.392, 2.396, 7.856], [3.622, 6.314, 1.382], [4.882, 1.401, 5.073], [4.269, 0.804, 1.897], [3.637, 3.15, 9.742]], "N": [[1.362, 4.055, 4.466], [0.249, 4.47, 8.41], [4.751, 7.166, 6.937]], "O": [[5.315, 9.606, 1.117], [7.619, 6.955, 4.338], [1.874, 2.691, 9.631], [2.095, 2.694, 7.137], [7.162, 7.672, 8.95], [7.921, 8.715, 2.643], [4.982, 8.15, 4.359], [7.531, 5.125, 7.935], [2.822, 9.886, 2.336], [1.658, 9.76, 9.837], [0.412, 4.733, 1.385], [6.321, 5.277, 5.485], [4.726, 2.804, 6.262], [9.616, 8.758, 4.785], [3.133, 1.832, 4.485], [9.177, 8.827, 7.64], [3.026, 4.812, 0.509], [0.396, 9.548, 2.131], [9.314, 6.299, 6.581], [5.062, 3.971, 8.734], [6.241, 3.356, 3.136], [8.889, 4.255, 3.562], [7.92, 1.384, 2.363], [4.426, 6.735, 9.629], [9.922, 1.811, 4.657], [1.658, 9.637, 6.46], [3.867, 2.419, 1.376], [5.365, 0.927, 3.302], [2.264, 7.523, 1.203], [6.791, 1.385, 7.937], [1.739, 6.942, 5.023], [8.992, 3.72, 6.116], [9.734, 6.734, 2.905], [9.66, 7.202, 9.732], [2.96, 5.524, 2.985], [5.343, 6.475, 2.024], [6.889, 1.551, 4.996], [4.484, 0.025, 6.093], [9.945, 1.668, 8.006], [3.852, 9.04, 8.548], [6.733, 8.818, 6.35], [8.308, 9.624, 0.044], [3.376, 4.871, 5.536], [2.171, 6.967, 8.117], [4.198, 1.584, 8.851], [7.766, 5.433, 1.621]], "Sc": [[5.86, 8.367, 2.657], [7.33, 6.87, 6.435], [1.143, 5.895, 9.689], [0.796, 7.801, 6.597], [4.939, 5.017, 6.747], [6.546, 5.249, 3.493], [2.42, 0.496, 8.168]], "Si": [[1.774, 9.108, 1.277], [6.795, 1.879, 3.384], [9.797, 3.445, 4.707], [0.907, 2.917, 8.307], [9.047, 4.852, 7.324], [2.278, 5.551, 4.485], [8.7, 8.321, 9.113], [5.146, 8.546, 5.921], [9.23, 5.297, 2.3], [8.829, 7.827, 3.719], [3.738, 7.447, 8.305]], "Y": [[1.446, 0.178, 4.355], [5.92, 9.663, 9.033], [2.136, 3.575, 2.149], [6.465, 5.747, 9.84], [8.477, 0.81, 6.578]]}}, "structure_relaxed_by_dft": {"cubic_cell_side_angstrom": 10.006, "positions_angstrom": {"Al": [[2.773, 3.181, 5.599], [8.744, 9.998, 1.69], [5.381, 2.387, 7.849], [3.628, 6.322, 1.374], [4.866, 1.405, 5.072], [4.277, 0.792, 1.913], [3.644, 3.129, 9.745]], "N": [[1.358, 4.095, 4.484], [0.249, 4.481, 8.39], [4.771, 7.162, 6.948]], "O": [[5.318, 9.577, 1.154], [7.544, 6.998, 4.275], [1.885, 2.681, 9.606], [2.101, 2.703, 7.125], [7.156, 7.692, 8.98], [7.945, 8.717, 2.616], [4.92, 8.163, 4.351], [7.511, 5.127, 7.912], [2.815, 9.9, 2.354], [1.645, 9.784, 9.862], [0.42, 4.725, 1.407], [6.33, 5.269, 5.459], [4.728, 2.802, 6.251], [9.606, 8.73, 4.793], [3.12, 1.86, 4.46], [9.147, 8.819, 7.637], [3.029, 4.807, 0.529], [0.404, 9.536, 2.144], [9.289, 6.284, 6.539], [5.037, 3.963, 8.722], [6.229, 3.343, 3.1], [8.869, 4.237, 3.575], [7.94, 1.386, 2.366], [4.443, 6.739, 9.631], [9.958, 1.821, 4.641], [1.625, 9.621, 6.476], [3.881, 2.403, 1.375], [5.369, 0.918, 3.324], [2.277, 7.538, 1.2], [6.776, 1.366, 7.935], [1.793, 6.985, 5.038], [8.998, 3.686, 6.13], [9.736, 6.71, 2.943], [9.664, 7.209, 9.725], [2.968, 5.54, 2.992], [5.35, 6.462, 2.024], [6.909, 1.576, 4.997], [4.458, 0.027, 6.087], [9.972, 1.663, 8.006], [3.821, 9.03, 8.541], [6.708, 8.814, 6.311], [8.339, 9.643, 0.033], [3.396, 4.89, 5.526], [2.174, 6.941, 8.136], [4.205, 1.557, 8.854], [7.779, 5.439, 1.63]], "Sc": [[5.9, 8.332, 2.714], [7.334, 6.891, 6.382], [1.119, 5.886, 9.7], [0.788, 7.797, 6.588], [4.956, 5.027, 6.717], [6.54, 5.215, 3.471], [2.402, 0.504, 8.199]], "Si": [[1.784, 9.113, 1.29], [6.8, 1.866, 3.39], [9.81, 3.454, 4.721], [0.919, 2.927, 8.289], [9.03, 4.854, 7.31], [2.287, 5.583, 4.492], [8.694, 8.334, 9.117], [5.119, 8.554, 5.912], [9.234, 5.281, 2.323], [8.822, 7.826, 3.703], [3.735, 7.434, 8.306]], "Y": [[1.461, 0.167, 4.372], [5.881, 9.661, 9.053], [2.16, 3.581, 2.193], [6.484, 5.758, 9.822], [8.487, 0.819, 6.6]]}}, "run_times": ["a learned potential's quench at 7 K/ps in LAMMPS, 4 melts to a run, 4 runs (398 atoms): 4,810 to 4,931 s each on 4 vCPUs (AMD EPYC).", "a learned potential's quench of 6 small cells in LAMMPS (81 atoms): 224 s on 4 vCPUs (AMD EPYC).", "r²SCAN relaxation, 6 runs (79 to 81 atoms): 22 to 122 s each on 16 vCPUs (AMD EPYC, Intel Xeon).", "r²SCAN single point, 6 runs (79 to 81 atoms): 7 to 13 s each on 16 vCPUs (AMD EPYC, Intel Xeon).", "HSE06 single point, 6 runs (79 to 81 atoms): 15 to 28 s each on 16 vCPUs (AMD EPYC, Intel Xeon)."]}